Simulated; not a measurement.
{"formula": "KAc(NH2)4", "space_group": "C2/c", "property": "Bader charges", "method": {"name": "r²SCAN, with Bader's analysis of the density", "program": "our DFT code", "known_error": "In our tests on over 100 crystals, our DFT code's and VASP's mean charges of an element differed by 0.01 e in the median, and by about 0.3 e at most, in perchlorates, where our DFT code's match a calculation with all the electrons."}, "notes": ["A Bader charge is not an oxidation state: in a salt it's usually smaller, and in an alloy it also counts how the atoms share the space.", "Our own script averages the atoms' charges, and gives any maximum of the density on a bond between two like atoms of a non-metal or metalloid to those atoms.", "The values leave out spin–orbit coupling.", "The remaining notes are on the crystal's structure and ground state.", "The gap in r²SCAN is typically 20 to 30% too narrow, by our tests."], "values": {"mean_charges_e": {"K": 0.84, "Ac": 2.27, "N": -1.4, "H": 0.31}, "mean_basin_volumes_Å3": {"K": 21.5, "Ac": 24.4, "N": 21.5, "H": 5.7}}, "structure": {"cell": {"a": 7.516, "b": 17.43, "c": 6.501, "beta": 122.41}, "sites": [["K", "4e", 0, 0.1943, 0.25], ["Ac", "4e", 0, 0.4283, 0.25], ["N", "8f", 0.2343, 0.3244, 0.2289], ["N", "8f", 0.2264, 0.4491, 0.7259], ["H", "8f", 0.1125, 0.1691, 0.7201], ["H", "8f", 0.1259, 0.0279, 0.1894], ["H", "8f", 0.1677, 0.2999, 0.0602], ["H", "8f", 0.2298, 0.4144, 0.8549]], "relaxed_in": "r²SCAN", "starting_structure": "a guess, made by putting other elements into another crystal's structure, and relaxing or resizing it with learned potentials"}, "ground_state": {"method": "r²SCAN", "program": "our DFT code", "energy_above_hull_meV_per_atom": 0, "magnetic_order": "none"}, "run_times": {"this_property": ["Our DFT code, r²SCAN single point with Bader charges (28 atoms, 120 k-points): 16 s on 16 vCPUs (Intel Xeon)."]}}